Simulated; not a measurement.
{"series": "Ordered monolayers: R = 11-aminoundecyl; bare monoclinic ZrO₂(-111); 2.25 molecules per nm²", "what_changes": "the head", "about": "These values are gathered from the members' own records, and the series may have further members that aren't given here. A pair of members is compared in the methods that have both. The methods disagree on it if two put it in opposite orders, each by more than any stated margin, and it's otherwise too close to tell if one is within that margin. Signs are counted likewise. A percentage is null where the mean size is within the margin. Agreement between methods doesn't show that they're right.", "quantities": [{"quantity": "the energy of the equation, per molecule, in eV", "methods_and_checks": ["Plane-wave PAW DFT in VASP 6.6.1, at 0 K with no vibrations. rev-vdW-DF2 relaxed the structures, and r²SCAN+rVV10, optB88-vdW and BEEF-vdW are single points on those. These calculations missed our marks against measured monolayers, as their changes of work function are off by 69 to 87%, mostly too negative, and their energies are unchecked. A second, harder search of 55 random layers found a packing over 0.1 eV lower for 3 of them, by up to 0.3 eV (16%). It moved their changes of work function, which depend strongly on the packing, by about 0.14 eV (12%) on average, and by up to 1.6 eV."], "members": [{"member": "R–COOH → RCOO* + H*", "rev-vdW-DF2": -3.2, "r²SCAN+rVV10": -3.52, "optB88-vdW": -3.72, "BEEF-vdW": -2.54}, {"member": "R–PO(OH)₂ → RPO₃H* + H*", "note": "Protons moved as it relaxed. In each cell the molecules have given 2 to the face, where by the equation they give 1. The values are of the relaxed structure.", "rev-vdW-DF2": -4.17, "r²SCAN+rVV10": -4.6, "optB88-vdW": -4.64, "BEEF-vdW": -3.48}, {"member": "R–SH → RS* + H*", "rev-vdW-DF2": -2.39, "r²SCAN+rVV10": -2.61, "optB88-vdW": -2.82, "BEEF-vdW": -1.77}], "agreement": {"margin": 0.1, "all methods": {"on_each_member's_sign": {"agree": 3, "disagree": 0}, "on_each_pair's_order": {"agree": 3, "disagree": 0}}, "r²SCAN+rVV10 against rev-vdW-DF2": {"on_each_member's_sign": {"agree": 3, "disagree": 0}, "on_each_pair's_order": {"agree": 3, "disagree": 0}, "mean_difference": -0.323, "mean_absolute_difference_as_percent_of_the_mean_size": 9.9, "mean_absolute_difference_in_changes_between_members_as_percent_of_their_mean_size": 11.8}, "optB88-vdW against rev-vdW-DF2": {"on_each_member's_sign": {"agree": 3, "disagree": 0}, "on_each_pair's_order": {"agree": 3, "disagree": 0}, "mean_difference": -0.473, "mean_absolute_difference_as_percent_of_the_mean_size": 14.5, "mean_absolute_difference_in_changes_between_members_as_percent_of_their_mean_size": 5.1}, "BEEF-vdW against rev-vdW-DF2": {"on_each_member's_sign": {"agree": 3, "disagree": 0}, "on_each_pair's_order": {"agree": 3, "disagree": 0}, "mean_difference": 0.657, "mean_absolute_difference_as_percent_of_the_mean_size": 20.2, "mean_absolute_difference_in_changes_between_members_as_percent_of_their_mean_size": 3.9}}}, {"quantity": "the change of work function, in eV", "methods_and_checks": ["Plane-wave PAW DFT in VASP 6.6.1, at 0 K with no vibrations. rev-vdW-DF2 relaxed the structures, and r²SCAN+rVV10, optB88-vdW and BEEF-vdW are single points on those. These calculations missed our marks against measured monolayers, as their changes of work function are off by 69 to 87%, mostly too negative, and their energies are unchecked. A second, harder search of 55 random layers found a packing over 0.1 eV lower for 3 of them, by up to 0.3 eV (16%). It moved their changes of work function, which depend strongly on the packing, by about 0.14 eV (12%) on average, and by up to 1.6 eV."], "members": [{"member": "R–COOH → RCOO* + H*", "rev-vdW-DF2": -0.69, "r²SCAN+rVV10": -0.67, "optB88-vdW": -0.68, "BEEF-vdW": -0.61}, {"member": "R–PO(OH)₂ → RPO₃H* + H*", "note": "Protons moved as it relaxed. In each cell the molecules have given 2 to the face, where by the equation they give 1. The values are of the relaxed structure.", "rev-vdW-DF2": -1.48, "r²SCAN+rVV10": -1.44, "optB88-vdW": -1.47, "BEEF-vdW": -1.36}, {"member": "R–SH → RS* + H*", "rev-vdW-DF2": -1.39, "r²SCAN+rVV10": -1.36, "optB88-vdW": -1.38, "BEEF-vdW": -1.3}], "agreement": {"margin": 0.3, "all methods": {"on_each_member's_sign": {"agree": 3, "disagree": 0}, "on_each_pair's_order": {"agree": 2, "disagree": 0, "too_close_to_tell": 1}}, "r²SCAN+rVV10 against rev-vdW-DF2": {"on_each_member's_sign": {"agree": 3, "disagree": 0}, "on_each_pair's_order": {"agree": 2, "disagree": 0, "too_close_to_tell": 1}, "mean_difference": 0.03, "mean_absolute_difference_as_percent_of_the_mean_size": 2.5, "mean_absolute_difference_in_changes_between_members_as_percent_of_their_mean_size": 2.5}, "optB88-vdW against rev-vdW-DF2": {"on_each_member's_sign": {"agree": 3, "disagree": 0}, "on_each_pair's_order": {"agree": 2, "disagree": 0, "too_close_to_tell": 1}, "mean_difference": 0.01, "mean_absolute_difference_as_percent_of_the_mean_size": 0.8, "mean_absolute_difference_in_changes_between_members_as_percent_of_their_mean_size": 0.0}, "BEEF-vdW against rev-vdW-DF2": {"on_each_member's_sign": {"agree": 3, "disagree": 0}, "on_each_pair's_order": {"agree": 2, "disagree": 0, "too_close_to_tell": 1}, "mean_difference": 0.0967, "mean_absolute_difference_as_percent_of_the_mean_size": 8.1, "mean_absolute_difference_in_changes_between_members_as_percent_of_their_mean_size": 5.1}}}]}